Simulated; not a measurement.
{"formula": "NiRu3As4", "space_group": "Pm", "property": "plasma frequency and Fermi velocity", "method": {"name": "r²SCAN", "program": "The DFT code and BoltzTraP2 26.3.1", "known_error": "In our tests on 28 metals, its plasma frequencies missed the measured ones by 13% in the median and were mostly too high, most of all in the magnets Fe and FeSn, at 1.7 and 2.6 times the measured."}, "notes": ["BoltzTraP2 interpolated the bands from 462 irreducible k-points. The sums over the Fermi surface are at 300 K, without spin–orbit coupling. The plasma frequency is Drude's, unscreened. All electrons are taken to have one mean free path λ, which isn't calculated. Correlations that make electrons heavier are left out."], "values": {"plasma_frequency_eV": 2.82, "rms_fermi_velocity_1e5_m_per_s": 3.88, "resistivity_times_mean_free_path_1e-16_ohm_m2": 25.9, "lowest_plasma_frequency_eV": 2.11, "highest_plasma_frequency_eV": 3.59, "resistivity_times_mean_free_path_along_best_axis_1e-16_ohm_m2": 14.8, "resistivity_times_mean_free_path_along_worst_axis_1e-16_ohm_m2": 48.6}, "structure": {"cell": {"a": 5.483, "b": 3.587, "c": 6.111, "beta": 89.74}, "sites": [["Ni", "1a", 0, 0, 0], ["Ru", "1a", 0.5014, 0, 0.0913], ["Ru", "1b", 0.4939, 0.5, 0.4913], ["Ru", "1b", 0.9958, 0.5, 0.5947], ["As", "1a", 0.3004, 0, 0.7151], ["As", "1a", 0.7935, 0, 0.3858], ["As", "1b", 0.1919, 0.5, 0.2072], ["As", "1b", 0.691, 0.5, 0.8787]], "relaxed_in": "r²SCAN", "starting_structure": "a guess, made by putting other elements into another crystal's structure, and relaxing or resizing it with learned potentials"}, "ground_state": {"method": "r²SCAN", "program": "dft", "energy_above_hull_meV_per_atom": 24, "magnetic_order": "none"}, "notes_on_the_results": {"notes": ["The plasma frequency is 3.59 eV along b, 2.54 at 13° from the normal to the ab plane and 2.11 at 13° from a, with a root mean square of 2.82. On their own k-mesh, these sums have 0.30 states per eV and atom at the Fermi level.", "The resistivity times λ is 14.8 × 10⁻¹⁶ Ω m² along b, 36.0 along c and 48.6 along a, with a harmonic mean of 25.9."]}, "run_times": {"this_property": ["r²SCAN single point with band energies, 3 runs (8 atoms, 400 k-points): from 16 s (bands at 171 k-points) to 21 s (bands at 320 k-points) on 16 vCPUs (AMD EPYC), summing to 55 s.", "BoltzTraP2, band interpolation and Boltzmann transport, 2 runs (8 atoms, 4 bands): 3 s (171 irreducible k-points) and 4 s (462 irreducible k-points) on 4 vCPUs (AMD EPYC).", "Together these used 15 vCPU-minutes."]}}